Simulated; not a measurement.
{"property": "structure and energy of a dislocation's core", "host": "AlSb", "host_structure": "zinc-blende", "dislocation": "90° Shockley partial", "burgers_vector": "1/6⟨112⟩, 2.52 Å long", "line": "⟨110⟩", "glide_plane": "{111}", "form": "glide set, with the single-period reconstruction", "series": "The 90° Shockley partial by host and by form, and the dislocations of AlSb.", "cell": "A periodic cell of 288 atoms, 8.7 Å long along the line, has two straight dislocations of opposite sign, joined by a ribbon of intrinsic stacking fault. Each lies 21 Å from the nearest other, and the cell was strained to cancel its mean stress, except along the line. The two cores are chemically unlike, and can carry opposite charges, which shifts each one's electrostatic potential.", "method": "Plane-wave PAW DFT, at 0 K, with no vibrations or spin–orbit coupling. Every run has a cutoff of 330 eV (the middle of its fade, and below the program's default for many elements), with the DFT code's larger frozen core for Sb, and Gaussian smearing of 0.01 eV. r²SCAN relaxed the structures, at its own lattice. The values in HSE06 and a dielectric-dependent r²SCAN hybrid (9.7% exact exchange, which is 1/ε∞ in r²SCAN) are single points on those. Each supercell's energy follows the DFT code's search for lower electronic states, magnetic ones included. Forces are under 0.005 eV/Å on a 1×1×2 k-mesh that is shifted by a quarter step. The final energies and bands are on Γ-centred meshes, of 1×1×6 in r²SCAN, and 1×1×4 in HSE06 and the dielectric-dependent r²SCAN hybrid.", "search": "Classical potentials, fitted to other crystals of this sort or to this one, relaxed 708 starts from elasticity, some after heating. DFT relaxed 3 of their low or well-known forms. The learned potential PET-MAD then relaxed 320 random leaps from the lowest, and DFT relaxed 2 of its other forms. Only neutral, stoichiometric cells of this period were tried.", "definition": "Energies are for each Å of one dislocation, as the mean of the two. The excess is over the same atoms in the perfect crystal, and depends on this cell. The core's energy is that less the array's anisotropic elastic energy and the fault's, such that a lone dipole of width d along x has 2 E_core + 2 K ln(d/b) + γd. So it depends on the choice of b as the core's radius. The excess volume is the cell's over the crystal's for the same atoms, at the crystal's length along the line. Forms are compared by the core's energy, with r²SCAN's elastic and fault energies in every method.", "known_errors": "This kind of calculation missed its check against measurements. Only 4 of 11 HSE06 level depths were within a factor of 1.5 (median error 61%), and those of partials in CdTe, ZnSe and GaN, which charge each other in these cells, were 680–850% too deep. r²SCAN matched 9 of 11 imaged forms, no better than guessing, missing AlN's edge and GaN's mixed core. Two spacings in CdTe were 1% and 11% too wide. Energies and bond lengths are unchecked. For the lowest forms of 12 partials and Lomer dislocations, a cell with 1.8 times the atoms changed the core's energy by 0.005 eV/Å (2%) on average, and the array's HSE06 gap by 0.05 eV (5%). Split and metallic cores can change several times as much. In 19 random cases, twice as many leaps from another seed found a lower form twice, by up to 0.015 eV/Å (4%), and once missed the first search's, by 0.07 eV/Å (12%). In 58 tests of r²SCAN, PBEsol and RPBE on small cells, these settings gave forces within 0.5% of those at 600 eV with the default cores.", "doubts": ["Some of these results are doubtful; see the notes after them."], "excess_energy_eV_per_ang": {"r²SCAN": 0.491, "HSE06": 0.502, "dielectric-dependent r²SCAN hybrid": 0.513}, "agreement": "They span 0.022 eV/Å, or 4% of their mean size.", "in_r²SCAN": {"core_energy_eV_per_ang": 0.189, "elastic_energy_eV_per_ang": 0.282, "prefactor_K_eV_per_ang": 0.138, "fault_energy_mJ_per_m2": 28, "excess_volume_ang3_per_ang": -0.6, "crystal": {"lattice_ang": {"a": 6.18}, "stiffness_GPa": {"C11": 86, "C12": 40, "C44": 41}}}, "forms": {"energy_over_r²SCAN's_lowest_form_eV_per_ang": {"glide set, with the double-period reconstruction": {"r²SCAN": 0.0, "HSE06": 0.0, "dielectric-dependent r²SCAN hybrid": 0.0}, "glide set, with the single-period reconstruction": {"r²SCAN": 0.031, "HSE06": 0.045, "dielectric-dependent r²SCAN hybrid": 0.039}}, "agreement": "No method puts another form more than 0.005 eV/Å below r²SCAN's lowest.", "starts_that_gave_no_form_of_their_own": {"glide set, unreconstructed": "It became like the form: glide set, with the single-period reconstruction."}}, "Kohn_Sham_levels": {"about": "In eV above the perfect crystal's valence edge, as the potential at the atoms farthest from the cores places it, and at the mesh's k-points. Each lowest_empty_level includes any fall that r²SCAN finds on a mesh with 3×3 points across the line, which catches valleys away from Γ. They include the shifts from the array's strain and its fault. Where has_gap is false, bands overlap or are partly filled. bands has up to four filled and four empty ones that reach into the gap (in a magnetic cell each is one spin's), each as its lowest and highest level, its filling, and at its end nearest mid-gap its shares within 2.3 bonds of the Sb core and the Al core (where an even spread gives 0.11).", "r²SCAN": {"crystal's_gap": 1.52, "highest_filled_level": 0.24, "lowest_empty_level": 0.32, "has_gap": true}, "HSE06": {"crystal's_gap": 1.79, "highest_filled_level": 0.34, "lowest_empty_level": 0.45, "has_gap": true, "sum_of_the_moments'_sizes_muB": 1.34, "bands": [[0.02, 0.07, 1.0, 0.04, 0.24], [0.05, 0.34, 1.0, 0.0, 0.83], [0.07, 0.33, 1.0, 0.02, 0.69], [0.08, 0.34, 1.0, 0.0, 0.83], [0.45, 1.08, 0.0, 0.89, 0.0], [0.59, 0.76, 0.0, 0.0, 0.78], [0.76, 1.17, 0.0, 0.91, 0.0], [1.08, 1.42, 0.0, 0.9, 0.0]]}, "dielectric-dependent r²SCAN hybrid": {"crystal's_gap": 1.92, "highest_filled_level": 0.34, "lowest_empty_level": 0.55, "has_gap": true, "sum_of_the_moments'_sizes_muB": 1.34}}, "structure_in_r²SCAN": {"about": "z is along the line, and y normal to {111}. The atoms nearest to a core are given as element, x, y and z in Å from its middle, and Löwdin charge in e (less the cell's mean). Atoms count as bonded within 1.2 times the crystal's bond, and like ones that share no unlike neighbour within 1.22 times their covalent radii's sum and 1.4 bonds (1.5 if both lack a neighbour). A core is named after the element of most of its oddly bonded atoms.", "cell_ang": [[21.35, -21.47, -0.05], [23.87, 21.47, -0.04], [0.0, 0.0, 8.74]], "Sb core": {"period_ang": 4.37, "in_8.74_ang_of_line": {"rings_of_3_4_5_or_7_atoms": {"5": 2, "7": 6}, "atoms_without_their_four_usual_neighbours": {"Sb bonded to 3 Al and 1 Sb": 4}}, "shortest_and_longest_bonds_ang": {"Al–Sb": [2.62, 2.76], "Sb–Sb": [3.12, 3.12]}, "least_and_greatest_bond_angle_deg": [87, 141], "least_and_greatest_Voronoi_volume_percent_over_the_crystal's": [-5.4, 5.4], "electron's_potential_energy_around_it_over_the_far_atoms'_eV": -0.02, "atoms": ["Sb -1.02 -0.49 1.91 -0.03", "Sb -1.02 -0.49 6.28 -0.03", "Sb 1.67 -0.49 0.32 -0.03", "Sb 1.67 -0.49 4.69 -0.03", "Al -2.16 0.55 8.51 0.06", "Al -2.16 0.55 4.14 0.06", "Al 2.79 0.55 2.46 0.06", "Al 2.79 0.55 6.83 0.06", "Al -1.47 -3.11 2.09 0.05", "Al -1.47 -3.11 6.46 0.05", "Sb -1.70 3.21 4.33 -0.07", "Sb -1.70 3.21 8.70 -0.07", "Al 2.08 -3.12 0.10 0.05", "Al 2.08 -3.12 4.47 0.05", "Sb 2.32 3.20 6.64 -0.07", "Sb 2.32 3.21 2.27 -0.07", "Sb -0.35 -4.09 8.65 -0.06", "Sb -0.35 -4.09 4.28 -0.06", "Al 0.94 4.02 4.43 0.08", "Al 0.94 4.02 0.06 0.08", "Sb -4.75 -0.28 8.60 -0.06", "Sb -4.75 -0.28 4.23 -0.06"]}, "Al core": {"period_ang": 4.37, "in_8.74_ang_of_line": {"rings_of_3_4_5_or_7_atoms": {"5": 2, "7": 6}, "atoms_without_their_four_usual_neighbours": {"Al bonded to 1 Al and 3 Sb": 4}}, "shortest_and_longest_bonds_ang": {"Al–Sb": [2.63, 2.76], "Al–Al": [2.67, 2.67]}, "least_and_greatest_bond_angle_deg": [96, 135], "least_and_greatest_Voronoi_volume_percent_over_the_crystal's": [-5.5, 5.7], "electron's_potential_energy_around_it_over_the_far_atoms'_eV": 0.03, "atoms": ["Al 1.17 0.50 1.60 -0.01", "Al 1.17 0.50 5.97 -0.01", "Al -1.30 0.49 4.97 -0.01", "Al -1.30 0.49 0.60 -0.01", "Sb 2.36 -0.56 3.83 -0.03", "Sb 2.36 -0.56 8.20 -0.03", "Sb -2.48 -0.57 2.75 -0.04", "Sb -2.48 -0.57 7.12 -0.04", "Sb 1.71 3.08 2.07 -0.07", "Sb 1.71 3.08 6.44 -0.07", "Sb -1.89 3.06 0.10 -0.07", "Sb -1.89 3.06 4.47 -0.07", "Al 1.99 -3.21 4.22 0.07", "Al 1.99 -3.21 8.59 0.07", "Al -2.05 -3.20 2.30 0.07", "Al -2.05 -3.20 6.67 0.07", "Sb -0.64 -4.01 4.45 -0.07", "Sb -0.64 -4.01 0.08 -0.07", "Al 0.54 4.04 8.65 0.06", "Al 0.54 4.04 4.28 0.06", "Al 4.95 0.28 4.09 0.07", "Al 4.95 0.28 8.46 0.07", "Al -3.09 3.96 2.28 0.07", "Al -3.09 3.96 6.64 0.07", "Al -5.05 0.30 2.44 0.08", "Al -5.05 0.30 6.81 0.08"]}}, "notes_on_the_results": {"doubts": ["In r²SCAN this cell has little or no gap, so its energy and structure may depend on the few k-points along the line, and a hybrid's gap or moments there can be false.", "The DFT code warned of gap_may_close in HSE06 and the dielectric-dependent r²SCAN hybrid."]}, "run_times": ["r²SCAN relaxations of a clean dipole's atoms and cell, in the DFT code, 4 runs (288 atoms): 574 to 747 s each on 16 vCPUs (AMD EPYC).", "r²SCAN band edges of a clean dipole, in the DFT code, 2 runs (288 atoms): 68 to 73 s each on 16 vCPUs (AMD EPYC).", "r²SCAN band edges of a clean dipole, in the DFT code (288 atoms): 30 s on one H100.", "r²SCAN single point of a clean dipole, with a search for lower electronic states, in the DFT code (288 atoms): 24 s on one H200.", "HSE06 single point of a clean dipole, with a search for lower electronic states, in the DFT code (288 atoms): 81 s on one H200.", "dielectric-dependent r²SCAN hybrid single point of a clean dipole, with a search for lower electronic states, in the DFT code (288 atoms): 72 s on one H100.", "r²SCAN relaxations of the stacking fault alone, in the DFT code (12 atoms): 51 s on 8 vCPUs (AMD EPYC).", "a search for other forms of the cores, with the learned potential PET-MAD, 2 runs (288 atoms): 387 to 630 s each on 16 vCPUs (AMD EPYC, Intel Xeon).", "r²SCAN single point of the perfect supercell, with a search for lower electronic states, in the DFT code (288 atoms): 20 s on one H200.", "HSE06 single point of the perfect supercell, with a search for lower electronic states, in the DFT code (288 atoms): 28 s on one H200.", "dielectric-dependent r²SCAN hybrid single point of the perfect supercell, with a search for lower electronic states, in the DFT code (288 atoms): 38 s on one H200."]}